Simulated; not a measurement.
{"material": "F-43m CdTe(110) on I4/m Ba₂CaWO₆(112)", "family": "junctions of semiconductors and insulators", "design": {"substrate": "Ba2CaWO6", "film": "CdTe", "fit": 1}, "method": "One abrupt interface between two stoichiometric slabs in vacuum, at 0 K, with the film strained to the substrate. Indices are on the axes of each space group's standard setting. Each crystal was relaxed beforehand in r²SCAN+rVV10 in VASP. The learned potential PET-MAD ranked its faces and endings, and with D3 chose the arrangement, and but for magnetic metals and some other magnets set the film's thinning and inner displacements and each slab's far face, which DFT holds as they are. r²SCAN+rVV10 in our DFT code (PAW, 480 eV, dipole correction) relaxed up to 6 Å on each side of the interface, and the same atoms of each slab alone, for up to three pairs of endings. The values are those of the pair with the highest work of separation less the cost of its two cuts, which is the potential's less what the bare slabs gain in DFT. Band edges are those of the unstrained bulk crystals in HSE06, plus any spin–orbit shift from r²SCAN in VASP, lined up by the atoms' potentials in each slab's middle, and followed to the interface along any field there.", "check_against_measurements": {"summary": "The valence offsets were compared with published measurements on 103 pairs, whatever face was measured, and the conduction offsets on 40, many of them derived from measured gaps. They were 0.91 and 0.93 eV off (root mean square). Half of the valence offsets were within 0.38 eV, but 19 missed by over 1 eV, and the worst by 3.9 eV. Sorted afterwards, those with a face that is said to be made neutral by a partly filled plane, or with a warning of a field, did no better than predicting no change, and those with a gap of over 6 eV were about 1.2 eV off. The work and the dipole are unchecked. About a fifth of the library was added after this comparison: most of its magnets, ordered alloys and semimetals, every crystal of over 24 atoms, and those with Pr, Nd or a noble gas.", "properties": {"valence offset": {"bar": "missed, with a mean error in a change of 0.92 eV, against a bar of 0.35 and 1.76 for predicting no change", "least_change_taken_as_resolved": "0.95 eV"}, "conduction offset": {"bar": "missed, with a mean error in a change of 0.70 eV, against a bar of 0.35 and 1.42 for predicting no change", "least_change_taken_as_resolved": "0.95 eV"}}}, "known_limit": "Our DFT code often warns that a k-mesh, which is shifted off Γ, lacks the crystal's symmetry. For 107 bulk crystals with that warning, the HSE06 gaps were within 0.1 eV of VASP's. Its effect on the slabs is untested.", "warnings": ["Nothing tests how far the two crystals would react in time, or whether this interface could be grown. Other faces, endings or oxygen contents can give very different values."], "caution": "Some of these results are doubtful; see the notes after them.", "substrate": {"formula": "Ba2CaWO6", "space_group": "I4/m", "lattice_lengths_A": [5.925, 5.925, 8.382], "face": "(112)", "cells_in_the_ending": 1, "outer_planes_before_relaxing": "O₂, Ba₂CaWO₂ at 1.6 Å, O₄ at 3.1 Å (the cut goes through a plane of O₄, and leaves it partly filled, with O₂)", "on_the_relaxed_bare_face": "each element's outermost atom lies at a depth of 0.0 Å for O, 0.9 Å for Ca, 1.0 Å for Ba and 1.3 Å for W", "hse06_gap_eV": 4.25, "r2scan_rvv10_gap_without_spin_orbit_coupling_eV": 3.27, "spin_orbit_coupling_included": true, "bare_ionisation_energy_eV": 7.08, "bare_electron_affinity_eV": 2.83}, "film": {"formula": "CdTe", "space_group": "F-43m", "lattice_lengths_A": [6.527, 6.527, 6.527], "face": "(110)", "cells_in_the_ending": 1, "outer_planes_before_relaxing": "CdTe, CdTe at 2.3 Å", "on_the_relaxed_bare_face": "each element's outermost atom lies at a depth of 0.0 Å for Te and 0.7 Å for Cd", "note": "The lattice lengths are the unstrained crystal's, and the bare levels the strained film's.", "hse06_gap_eV": 1.29, "r2scan_rvv10_gap_without_spin_orbit_coupling_eV": 1.17, "spin_orbit_coupling_included": true, "bare_ionisation_energy_eV": 5.5, "bare_electron_affinity_eV": 4.21}, "fit": "3 cells of CdTe(110) on 2 of Ba₂CaWO₆(112), with [1-1-2] along [1-10], in 99.3 Å² and 200 atoms; the film is strained by +4.8% and +4.8% in the plane and −3.7% along its normal", "values": {"valence_offset_eV": 2.52, "conduction_offset_eV": -0.43, "work_of_separation_J_per_m2": 0.7, "shortest_distance_across_A": 2.17, "interface_dipole_eV": 0.94, "alignment": "straddling (type I), with the lower conduction edge in CdTe and the higher valence edge in CdTe"}, "standard_errors": {}, "definitions": {"valence_offset_eV": "The film's valence edge less the substrate's.", "conduction_offset_eV": "The film's conduction edge less the substrate's.", "work_of_separation_J_per_m2": "The energy to part the interface into two relaxed slabs, with the film still strained.", "shortest_distance_across_A": "The shortest distance between an atom of the substrate and one of the film.", "interface_dipole_eV": "How far joining raises the film's levels against the substrate's, from where a common vacuum level puts them."}, "search": ["the learned potential PET-MAD, with D3's dispersion, relaxed 64 placings of 2 pairs of endings, and has a work of separation of 0.70 J/m² for this one", "Ba₂CaWO₆ ends, before relaxing and in one cell of its face, in O₂, Ba₂CaWO₂ at 1.6 Å, O₄ at 3.1 Å (the cut goes through a plane of O₄, and leaves it partly filled, with O₂)", "CdTe ends, before relaxing and in one cell of its face, in CdTe, CdTe at 2.3 Å"], "other_endings": ["in the same DFT with Ba₂CaWO₆ ending in O₂, Ba₂CaWO₂ at 1.4 Å, O₄ at 2.8 Å (the cut goes through a plane of O₄, and leaves it partly filled, with O₂), which ranks 0.16 J/m² behind: valence offset +1.96 eV, conduction offset −1.00 eV, dipole +0.94 eV and work of separation 0.50 J/m², with a bare ionisation energy of 6.52 eV for Ba₂CaWO₆ and Cd–O nearest across (its joined cell's furthest atom, of Cd, moved 0.95 Å)"], "bonding": "shortest distance across 2.17 Å (Cd–O, the film's atom first); contacts within 1.17 times their covalent radii and 0.7 Å of both atoms' shortest: Cd–O 3.0 per nm² at 2.17–2.30 Å, Te–Ca 1.0 per nm² at 3.21 Å, Te–Ba 4.0 per nm² at 3.47–3.83 Å", "structure": {"cell_A": [[0.0, 8.379, 0.0], [-11.852, 0.0, 0.0], [0.0, 0.0, 56.0]], "symbols": "O O O Ba Ba Ca W O O O O O O Ba Ba Ca W O O O O O O Ba Ba Ca W O O O O O O Ba Ba Ca W O O O O O O Ba Ba Ca W O O O O O O Ba Ba Ca W O O O O O O Ba Ba Ca W O O O O O O Ba Ba Ca W O O O O O O Ba Ba Ca W O O O O O O Ba Ba Ca W O O O O O O Ba Ba Ca W O O O O O O Ba Ba Ca W O O O O O O Ba Ba Ca W O O O O O O Ba Ba Ca W O O O Cd Te Cd Te Cd Te Cd Te Cd Te Cd Te Cd Te Cd Te Cd Te Cd Te Cd Te Cd Te Cd Te Cd Te Cd Te Cd Te Cd Te Cd Te Cd Te Cd Te Cd Te Cd Te Cd Te Cd Te Cd Te Cd Te Cd Te Cd Te Cd Te Cd Te", "substrate_atoms": 140, "positions_from_the_learned_potential_A": [[-3.67, 8.37, 7.02], [-1.32, 4.2, 7.07], [-11.72, 2.3, 8.2], [-2.87, 6.35, 8.05], [-2.87, 2.01, 8.05], [-5.63, 8.37, 7.95], [-6.0, 4.18, 8.37], [-5.77, 6.07, 8.22], [-1.03, 4.18, 9.89], [-4.17, 4.17, 8.98], [-1.62, 8.37, 9.68], [-4.4, 0.03, 9.84], [-2.97, 6.45, 11.06], [-5.93, 1.96, 11.18], [-5.92, 6.4, 11.18], [-2.99, 4.19, 11.07], [-2.96, 8.37, 11.05], [-2.91, 1.92, 11.12], [-4.32, 8.38, 12.46], [-1.6, 8.32, 12.46], [-4.56, 4.19, 12.7], [-1.35, 4.24, 12.7], [-0.03, 2.27, 14.02], [-2.96, 6.28, 14.06], [-2.96, 2.09, 14.06], [-5.92, 0.0, 14.06], [-5.92, 4.19, 14.06], [-5.88, 6.11, 14.1], [-1.35, 4.19, 15.42], [-4.56, 4.14, 15.42], [-1.6, 0.0, 15.67], [-4.32, 0.05, 15.67], [-3.0, 6.46, 16.99], [-5.92, 2.09, 17.02], [-5.92, 6.28, 17.02], [-2.96, 4.19, 17.02], [-2.96, 0.0, 17.02], [-2.92, 1.92, 17.06], [-4.32, 0.0, 18.38], [-1.6, 8.32, 18.38], [-4.56, 4.19, 18.63], [-1.36, 4.24, 18.63], [-0.04, 2.27, 19.95], [-2.96, 6.28, 19.99], [-2.96, 2.09, 19.99], [-5.92, 0.0, 19.99], [-5.92, 4.19, 19.99], [-5.89, 6.11, 20.03], [-1.36, 4.19, 21.35], [-4.57, 4.14, 21.35], [-1.6, 0.0, 21.59], [-4.32, 0.05, 21.59], [-3.02, 6.46, 22.94], [-5.92, 2.01, 22.86], [-5.94, 6.42, 22.87], [-2.96, 4.18, 22.94], [-2.95, 0.01, 22.98], [-2.96, 1.93, 22.97], [-4.29, 0.02, 24.37], [-1.52, 8.35, 24.2], [-4.93, 4.26, 24.15], [-1.75, 4.13, 24.96], [-0.19, 2.27, 25.84], [-3.07, 6.28, 25.8], [-3.01, 2.01, 26.0], [-6.01, 0.07, 26.07], [-11.81, 4.15, 25.63], [-6.02, 6.14, 25.84], [-4.51, 4.21, 26.88], [-2.21, 8.19, 27.02], [-9.59, 8.37, 7.02], [-7.25, 4.2, 7.07], [-5.79, 2.3, 8.2], [-8.79, 6.35, 8.05], [-8.8, 2.01, 8.05], [-11.56, 8.37, 7.95], [-0.07, 4.18, 8.37], [-11.7, 6.07, 8.22], [-6.96, 4.18, 9.89], [-10.09, 4.17, 8.98], [-7.54, 8.37, 9.68], [-10.33, 0.03, 9.84], [-8.9, 6.45, 11.06], [-0.0, 1.96, 11.18], [-11.85, 6.4, 11.18], [-8.92, 4.19, 11.07], [-8.89, 8.37, 11.05], [-8.83, 1.92, 11.12], [-10.24, 8.38, 12.46], [-7.53, 8.32, 12.46], [-10.49, 4.19, 12.7], [-7.28, 4.24, 12.7], [-5.96, 2.27, 14.02], [-8.88, 6.28, 14.06], [-8.88, 2.09, 14.06], [-11.85, 0.0, 14.06], [-11.85, 4.19, 14.06], [-11.81, 6.11, 14.1], [-7.28, 4.19, 15.42], [-10.49, 4.14, 15.42], [-7.53, 0.0, 15.67], [-10.24, 0.05, 15.67], [-8.92, 6.46, 16.99], [-11.85, 2.09, 17.02], [-11.85, 6.28, 17.02], [-8.89, 4.19, 17.02], [-8.89, 0.0, 17.02], [-8.85, 1.92, 17.06], [-10.24, 0.0, 18.38], [-7.53, 8.32, 18.38], [-10.49, 4.19, 18.63], [-7.28, 4.24, 18.63], [-5.96, 2.27, 19.95], [-8.89, 6.28, 19.99], [-8.89, 2.09, 19.99], [-11.85, 0.0, 19.99], [-11.85, 4.19, 19.99], [-11.81, 6.11, 20.03], [-7.28, 4.19, 21.35], [-10.49, 4.14, 21.35], [-7.53, 0.0, 21.59], [-10.25, 0.05, 21.59], [-8.95, 6.47, 22.91], [-11.85, 1.96, 22.84], [-11.81, 6.4, 22.85], [-8.84, 4.21, 22.97], [-8.87, 0.0, 23.01], [-8.86, 1.92, 23.0], [-10.21, 8.38, 24.41], [-7.46, 8.34, 24.26], [-10.77, 4.09, 24.17], [-7.71, 4.31, 25.04], [-6.08, 2.36, 25.71], [-8.82, 6.45, 26.21], [-8.89, 2.11, 25.93], [-0.21, 8.31, 26.08], [-5.86, 4.23, 25.7], [-0.16, 6.01, 25.69], [-10.66, 4.15, 27.04], [-7.87, 0.23, 27.25], [-6.43, 6.07, 48.24], [-3.74, 5.68, 48.98], [-6.73, 1.47, 46.71], [-7.77, 4.18, 46.65], [-6.73, 5.67, 44.43], [-3.82, 5.6, 44.43], [-2.78, 7.07, 42.2], [-7.77, 4.2, 42.2], [-6.73, 5.67, 39.98], [-3.82, 5.6, 39.98], [-6.73, 1.48, 37.76], [-7.77, 4.2, 37.76], [-6.73, 5.67, 35.54], [-3.82, 5.6, 35.54], [-6.73, 1.48, 33.32], [-7.77, 4.2, 33.32], [-6.59, 5.55, 31.05], [-3.71, 5.73, 30.94], [-7.17, 1.21, 29.05], [-7.62, 4.08, 28.82], [-10.38, 0.48, 48.24], [-7.69, 0.09, 48.98], [-10.68, 4.26, 46.71], [-11.72, 6.97, 46.65], [-10.68, 0.08, 44.43], [-7.77, 0.01, 44.43], [-6.73, 1.48, 42.2], [-11.72, 6.99, 42.2], [-10.68, 0.08, 39.98], [-7.77, 0.01, 39.98], [-10.68, 4.27, 37.76], [-11.72, 6.99, 37.76], [-10.68, 0.08, 35.54], [-7.77, 0.01, 35.54], [-10.68, 4.27, 33.32], [-11.72, 6.99, 33.32], [-10.65, 0.22, 31.22], [-7.83, 8.19, 31.33], [-10.38, 4.5, 29.28], [-11.41, 7.12, 28.99], [-2.48, 3.28, 48.24], [-11.64, 2.89, 48.98], [-2.78, 7.05, 46.71], [-3.82, 1.39, 46.65], [-2.78, 2.88, 44.43], [-11.72, 2.8, 44.43], [-10.68, 4.27, 42.2], [-3.82, 1.41, 42.2], [-2.78, 2.88, 39.98], [-11.72, 2.8, 39.98], [-2.78, 7.07, 37.76], [-3.82, 1.41, 37.76], [-2.78, 2.88, 35.54], [-11.72, 2.8, 35.54], [-2.78, 7.07, 33.32], [-3.82, 1.41, 33.32], [-2.95, 2.98, 31.06], [-11.81, 2.85, 31.07], [-2.4, 7.67, 29.12], [-4.3, 1.38, 29.15]], "relaxed_positions_A": [[-3.67, 8.37, 7.02], [-1.32, 4.2, 7.07], [-11.72, 2.3, 8.2], [-2.87, 6.35, 8.05], [-2.87, 2.01, 8.05], [-5.63, 8.37, 7.95], [-6.0, 4.18, 8.37], [-5.77, 6.07, 8.22], [-1.03, 4.18, 9.89], [-4.17, 4.17, 8.98], [-1.62, 8.37, 9.68], [-4.4, 0.03, 9.84], [-2.97, 6.45, 11.06], [-5.93, 1.96, 11.18], [-5.92, 6.4, 11.18], [-2.99, 4.19, 11.07], [-2.96, 8.37, 11.05], [-2.91, 1.92, 11.12], [-4.32, 8.38, 12.46], [-1.6, 8.32, 12.46], [-4.56, 4.19, 12.7], [-1.35, 4.24, 12.7], [-0.03, 2.27, 14.02], [-2.96, 6.28, 14.06], [-2.96, 2.09, 14.06], [-5.92, 0.0, 14.06], [-5.92, 4.19, 14.06], [-5.88, 6.11, 14.1], [-1.35, 4.19, 15.42], [-4.56, 4.14, 15.42], [-1.6, 0.0, 15.67], [-4.32, 0.05, 15.67], [-3.0, 6.46, 16.99], [-5.92, 2.09, 17.02], [-5.92, 6.28, 17.02], [-2.96, 4.19, 17.02], [-2.96, 0.0, 17.02], [-2.92, 1.92, 17.06], [-4.32, 0.0, 18.38], [-1.6, 8.32, 18.38], [-4.56, 4.19, 18.63], [-1.36, 4.24, 18.63], [-0.04, 2.27, 19.95], [-2.96, 6.28, 19.99], [-2.96, 2.09, 19.99], [-5.92, 0.0, 19.99], [-5.92, 4.19, 19.99], [-5.89, 6.11, 20.03], [-1.36, 4.19, 21.35], [-4.57, 4.14, 21.35], [-1.6, 0.0, 21.59], [-4.32, 0.05, 21.59], [-3.02, 6.46, 22.93], [-5.92, 2.0, 22.87], [-5.94, 6.42, 22.88], [-2.96, 4.18, 22.96], [-2.95, 0.01, 22.98], [-2.96, 1.93, 22.97], [-4.3, 0.02, 24.37], [-1.53, 8.35, 24.2], [-4.95, 4.25, 24.15], [-1.78, 4.13, 25.01], [-0.17, 2.26, 25.76], [-3.09, 6.27, 25.82], [-3.02, 2.0, 25.99], [-6.02, 0.06, 26.08], [-11.83, 4.15, 25.62], [-6.04, 6.13, 25.82], [-4.53, 4.2, 26.87], [-2.22, 8.19, 26.99], [-9.59, 8.37, 7.02], [-7.25, 4.2, 7.07], [-5.79, 2.3, 8.2], [-8.79, 6.35, 8.05], [-8.8, 2.01, 8.05], [-11.56, 8.37, 7.95], [-0.07, 4.18, 8.37], [-11.7, 6.07, 8.22], [-6.96, 4.18, 9.89], [-10.09, 4.17, 8.98], [-7.54, 8.37, 9.68], [-10.33, 0.03, 9.84], [-8.9, 6.45, 11.06], [-0.0, 1.96, 11.18], [-11.85, 6.4, 11.18], [-8.92, 4.19, 11.07], [-8.89, 8.37, 11.05], [-8.83, 1.92, 11.12], [-10.24, 8.38, 12.46], [-7.53, 8.32, 12.46], [-10.49, 4.19, 12.7], [-7.28, 4.24, 12.7], [-5.96, 2.27, 14.02], [-8.88, 6.28, 14.06], [-8.88, 2.09, 14.06], [-11.85, 0.0, 14.06], [-11.85, 4.19, 14.06], [-11.81, 6.11, 14.1], [-7.28, 4.19, 15.42], [-10.49, 4.14, 15.42], [-7.53, 0.0, 15.67], [-10.24, 0.05, 15.67], [-8.92, 6.46, 16.99], [-11.85, 2.09, 17.02], [-11.85, 6.28, 17.02], [-8.89, 4.19, 17.02], [-8.89, 0.0, 17.02], [-8.85, 1.92, 17.06], [-10.24, 0.0, 18.38], [-7.53, 8.32, 18.38], [-10.49, 4.19, 18.63], [-7.28, 4.24, 18.63], [-5.96, 2.27, 19.95], [-8.89, 6.28, 19.99], [-8.89, 2.09, 19.99], [-11.85, 0.0, 19.99], [-11.85, 4.19, 19.99], [-11.81, 6.11, 20.03], [-7.28, 4.19, 21.35], [-10.49, 4.14, 21.35], [-7.53, 0.0, 21.59], [-10.25, 0.05, 21.59], [-8.94, 6.47, 22.9], [-11.84, 1.95, 22.85], [-11.81, 6.4, 22.86], [-8.84, 4.2, 22.99], [-8.88, -0.0, 23.01], [-8.86, 1.92, 23.0], [-10.21, 8.37, 24.4], [-7.46, 8.33, 24.26], [-10.79, 4.11, 24.16], [-7.74, 4.3, 25.04], [-6.1, 2.34, 25.69], [-8.83, 6.44, 26.22], [-8.93, 2.1, 25.95], [-0.22, 8.31, 26.07], [-5.89, 4.22, 25.7], [-0.15, 6.02, 25.64], [-10.71, 4.15, 27.05], [-7.87, 0.22, 27.24], [-6.4, 6.07, 48.24], [-3.71, 5.68, 48.98], [-6.7, 1.47, 46.71], [-7.75, 4.18, 46.65], [-6.7, 5.67, 44.43], [-3.79, 5.6, 44.43], [-2.75, 7.07, 42.21], [-7.74, 4.2, 42.21], [-6.7, 5.67, 39.98], [-3.79, 5.6, 39.98], [-6.7, 1.48, 37.76], [-7.74, 4.2, 37.76], [-6.7, 5.67, 35.54], [-3.79, 5.6, 35.54], [-6.7, 1.48, 33.32], [-7.74, 4.2, 33.32], [-6.56, 5.54, 31.06], [-3.68, 5.75, 30.91], [-7.19, 1.2, 29.06], [-7.62, 4.09, 28.81], [-10.35, 0.48, 48.24], [-7.66, 0.09, 48.98], [-10.65, 4.26, 46.71], [-11.7, 6.97, 46.65], [-10.65, 0.08, 44.43], [-7.74, 0.01, 44.43], [-6.7, 1.48, 42.21], [-11.69, 6.99, 42.21], [-10.65, 0.08, 39.98], [-7.74, 0.01, 39.98], [-10.65, 4.27, 37.76], [-11.69, 6.99, 37.76], [-10.65, 0.08, 35.54], [-7.74, 0.01, 35.54], [-10.65, 4.27, 33.32], [-11.69, 6.99, 33.32], [-10.63, 0.23, 31.26], [-7.82, 8.18, 31.35], [-10.39, 4.51, 29.3], [-11.37, 7.16, 28.99], [-2.45, 3.27, 48.24], [-11.62, 2.89, 48.98], [-2.75, 7.05, 46.71], [-3.8, 1.39, 46.65], [-2.75, 2.88, 44.43], [-11.69, 2.8, 44.43], [-10.65, 4.27, 42.21], [-3.79, 1.41, 42.21], [-2.75, 2.88, 39.98], [-11.69, 2.8, 39.98], [-2.75, 7.07, 37.76], [-3.79, 1.41, 37.76], [-2.75, 2.88, 35.54], [-11.69, 2.8, 35.54], [-2.75, 7.07, 33.32], [-3.79, 1.41, 33.32], [-2.96, 3.0, 31.09], [-11.8, 2.85, 31.07], [-2.36, 7.74, 29.12], [-4.3, 1.4, 29.16]], "largest_force_eV_per_A": 0.044}, "notes_on_the_results": {"warnings": ["Ba₂CaWO₆'s bare levels, and so the dipole, are those of its partly filled plane, and may be far from a real surface's. So may the line-up, where the crystals hardly bond."]}, "run_times": ["structure search with the learned potential PET-MAD and D3 (200 atoms): 757 s on 16 vCPUs (AMD EPYC).", "r²SCAN+rVV10 potentials and edges of a bulk crystal in our DFT code, 2 runs (2 to 10 atoms): 4 to 16 s each on 16 vCPUs (AMD EPYC, Intel Xeon).", "HSE06 band edges of a bulk crystal in our DFT code, 2 runs (2 to 10 atoms): 9 to 11 s each on 16 vCPUs (AMD EPYC).", "r²SCAN+rVV10 relaxation of a slab in our DFT code, 5 runs (60 to 200 atoms): 55 to 2,686 s each on 16 vCPUs (AMD EPYC, Intel Xeon).", "r²SCAN+rVV10 single point of a slab in our DFT code, 5 runs (60 to 200 atoms): 115 to 655 s each on 16 vCPUs (AMD EPYC, Intel Xeon)."]}